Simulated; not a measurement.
{"formula": "Pt2Bi3Te", "space_group": "P2_1", "property": "Bader charges", "method": {"name": "r²SCAN+rVV10, with Bader's analysis of the density", "program": "our DFT code", "known_error": "In our tests on over 100 crystals, our DFT code's and VASP's mean charges of an element differed by 0.01 e in the median, and by about 0.3 e at most, in perchlorates, where our DFT code's match a calculation with all the electrons."}, "notes": ["Sites are numbered by element in the order of the structure's list, and are given only where an element's atoms differ by 0.05 e or more.", "A Bader charge is not an oxidation state: in a salt it's usually smaller, and in an alloy it also counts how the atoms share the space.", "Our own script averages the atoms' charges, and gives any maximum of the density on a bond between two like atoms of a non-metal or metalloid to those atoms.", "Electrons between the atoms, as in an electride, count as an atom's unless the density has a maximum there.", "The values leave out spin–orbit coupling."], "caution": "The crystal's structure or ground state is in some doubt; see the notes after the results.", "structure": {"cell": {"a": 6.712, "b": 6.714, "c": 6.7, "beta": 90.56}, "sites": [["Pt", "2a", 0.2459, 0, -0.0002], ["Pt", "2a", 0.2491, 0.4961, 0.4963], ["Bi", "2a", 0.1199, 0.8677, 0.3711], ["Bi", "2a", 0.3792, 0.1259, 0.6276], ["Bi", "2a", 0.3772, 0.6263, 0.8705], ["Te", "2a", 0.1228, 0.3688, 0.1297]], "relaxed_in": "r²SCAN+rVV10", "starting_structure": "a guess, made by putting other elements into another crystal's structure, and relaxing or resizing it with learned potentials"}, "values": {"mean_charges_e": {"Pt": -0.75, "Bi": 0.48, "Te": 0.04}, "charges_of_unlike_sites_e": {"Pt1": -0.71, "Pt2": -0.78, "Bi1": 0.44, "Bi2": 0.37, "Bi3": 0.64}, "mean_basin_volumes_Å3": {"Pt": 23.4, "Bi": 25.7, "Te": 27.2}}, "ground_state": {"method": "r²SCAN+rVV10", "program": "our DFT code", "energy_above_hull_meV_per_atom": 9, "magnetic_order": "none"}, "notes_on_the_results": {"notes": ["The remaining notes are on the crystal's structure and ground state.", "Learned potentials relaxed some other structures of this formula and put them higher, and DFT didn't calculate them, so one may still be lower."]}, "run_times": {"this_property": ["Our DFT code, r²SCAN+rVV10 single point with Bader charges (12 atoms, 288 k-points): 43 s on 16 vCPUs (Intel Xeon)."]}}